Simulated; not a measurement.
{"material": "R-3m CdCN₂(01-12) on R-3m RbNdS₂(10-14)", "family": "junctions of semiconductors and insulators", "design": {"substrate": "RbNdS2", "film": "CdCN2", "fit": 1}, "method": "One abrupt interface between two stoichiometric slabs in vacuum, at 0 K, with the film strained to the substrate. Indices are on the axes of each space group's standard setting. Each crystal was relaxed beforehand in r²SCAN+rVV10 in VASP. The learned potential PET-MAD ranked its faces and endings, and with D3 chose the arrangement, and but for magnetic metals and some other magnets set the film's thinning and inner displacements and each slab's far face, which DFT holds as they are. r²SCAN+rVV10 in our DFT code (PAW, 480 eV, dipole correction) relaxed up to 6 Å on each side of the interface, and the same atoms of each slab alone, for up to three pairs of endings. The values are those of the pair with the highest work of separation less the cost of its two cuts, which is the potential's less what the bare slabs gain in DFT. Band edges are those of the unstrained bulk crystals in HSE06, plus any spin–orbit shift from r²SCAN in VASP, lined up by the atoms' potentials in each slab's middle, and followed to the interface along any field there.", "check_against_measurements": {"summary": "The valence offsets were compared with published measurements on 103 pairs, whatever face was measured, and the conduction offsets on 40, many of them derived from measured gaps. They were 0.91 and 0.93 eV off (root mean square). Half of the valence offsets were within 0.38 eV, but 19 missed by over 1 eV, and the worst by 3.9 eV. Sorted afterwards, those with a face that is said to be made neutral by a partly filled plane, or with a warning of a field, did no better than predicting no change, and those with a gap of over 6 eV were about 1.2 eV off. The work and the dipole are unchecked. About a fifth of the library was added after this comparison: most of its magnets, ordered alloys and semimetals, every crystal of over 24 atoms, and those with Pr, Nd or a noble gas.", "properties": {"valence offset": {"bar": "missed, with a mean error in a change of 0.92 eV, against a bar of 0.35 and 1.76 for predicting no change", "least_change_taken_as_resolved": "0.95 eV"}, "conduction offset": {"bar": "missed, with a mean error in a change of 0.70 eV, against a bar of 0.35 and 1.42 for predicting no change", "least_change_taken_as_resolved": "0.95 eV"}}}, "known_limit": "Our DFT code often warns that a k-mesh, which is shifted off Γ, lacks the crystal's symmetry. For 107 bulk crystals with that warning, the HSE06 gaps were within 0.1 eV of VASP's. Its effect on the slabs is untested.", "warnings": ["The 4f electrons of Nd are held in the core, as for a trivalent atom, by pslibrary's PAW files with an added f projector that was set by agreement with VASP.", "In real RbNdS₂, 4f levels can lie inside this gap, which may then be narrower, and neither code has them.", "Nothing tests how far the two crystals would react in time, or whether this interface could be grown. Other faces, endings or oxygen contents can give very different values."], "caution": "Some of these results are doubtful; see the notes after them.", "substrate": {"formula": "RbNdS2", "space_group": "R-3m", "lattice_lengths_A": [4.196, 4.196, 22.913], "face": "(10-14)", "cells_in_the_ending": 1, "outer_planes_before_relaxing": "RbNdS, S at 0.4 Å", "on_the_relaxed_bare_face": "each element's outermost atom lies at a depth of 0.0 Å for Rb, 0.0 Å for S and 0.4 Å for Nd", "hse06_gap_eV": 3.08, "r2scan_rvv10_gap_without_spin_orbit_coupling_eV": 2.53, "spin_orbit_coupling_included": true, "bare_ionisation_energy_eV": 5.21, "bare_electron_affinity_eV": 2.14}, "film": {"formula": "CdCN2", "space_group": "R-3m", "lattice_lengths_A": [3.533, 3.533, 14.586], "face": "(01-12)", "cells_in_the_ending": 1, "outer_planes_before_relaxing": "N, CdC at 0.5 Å, N at 1.0 Å, N at 2.8 Å", "on_the_relaxed_bare_face": "each element's outermost atom lies at a depth of 0.0 Å for N, 0.4 Å for C and 0.4 Å for Cd", "note": "The lattice lengths are the unstrained crystal's, and the bare levels the strained film's.", "hse06_gap_eV": 3.6, "r2scan_rvv10_gap_without_spin_orbit_coupling_eV": 2.73, "spin_orbit_coupling_included": true, "bare_ionisation_energy_eV": 5.65, "bare_electron_affinity_eV": 2.06}, "fit": "6 cells of CdCN₂(01-12) on 3 of RbNdS₂(10-14), with [4-1-3-1] along [20-2-1], in 113.8 Å² and 240 atoms; the film is strained by +4.1% and −2.1% in the plane and −0.1% along its normal", "values": {"valence_offset_eV": 0.19, "conduction_offset_eV": 0.71, "work_of_separation_J_per_m2": 0.59, "shortest_distance_across_A": 2.43, "interface_dipole_eV": 0.63, "alignment": "staggered (type II), with the lower conduction edge in RbNdS₂ and the higher valence edge in CdCN₂"}, "standard_errors": {}, "definitions": {"valence_offset_eV": "The film's valence edge less the substrate's.", "conduction_offset_eV": "The film's conduction edge less the substrate's.", "work_of_separation_J_per_m2": "The energy to part the interface into two relaxed slabs, with the film still strained.", "shortest_distance_across_A": "The shortest distance between an atom of the substrate and one of the film.", "interface_dipole_eV": "How far joining raises the film's levels against the substrate's, from where a common vacuum level puts them."}, "search": ["the learned potential PET-MAD, with D3's dispersion, relaxed 32 placings, and has a work of separation of 0.50 J/m² for this one", "RbNdS₂ ends, before relaxing and in one cell of its face, in RbNdS, S at 0.4 Å", "CdCN₂ ends, before relaxing and in one cell of its face, in N, CdC at 0.5 Å, N at 1.0 Å, N at 2.8 Å", "the potential has no spin, and was given La in place of Nd"], "other_endings": [], "bonding": "shortest distance across 2.43 Å (N–Nd, the film's atom first); contacts within 1.17 times their covalent radii and 0.7 Å of both atoms' shortest: N–Nd 2.6 per nm² at 2.43–2.55 Å, Cd–S 2.6 per nm² at 2.63–2.84 Å, N–Rb 1.8 per nm² at 2.86–3.12 Å, C–Rb 0.9 per nm² at 3.06 Å, Cd–Rb 0.9 per nm² at 3.37 Å", "structure": {"cell_A": [[0.0, 9.045, 0.0], [-12.587, 0.0, 0.0], [0.0, 0.0, 50.4]], "symbols": "S Rb Nd S S Rb Nd S S Rb Nd S S Rb Nd S S Rb Nd S S Rb Nd S S Rb Nd S S Rb Nd S S Rb Nd S S Rb Nd S S Rb Nd S S Rb Nd S S Rb Nd S S Rb Nd S S Rb Nd S S Rb Nd S S Rb Nd S S Rb Nd S N Cd C N N Cd C N N Cd C N N Cd C N N Cd C N N Cd C N N Cd C N N Cd C N N Cd C N N Cd C N N Cd C N N Cd C N N Cd C N N Cd C N N Cd C N N Cd C N N Cd C N N Cd C N N Cd C N N Cd C N N Cd C N N Cd C N N Cd C N N Cd C N N Cd C N N Cd C N N Cd C N N Cd C N N Cd C N N Cd C N N Cd C N N Cd C N N Cd C N N Cd C N N Cd C N N Cd C N N Cd C N N Cd C N N Cd C N N Cd C N N Cd C N N Cd C N", "substrate_atoms": 72, "positions_from_the_learned_potential_A": [[-8.39, 1.72, 7.17], [-6.29, 8.16, 7.18], [-6.29, 3.55, 7.48], [-4.19, 5.56, 7.53], [-6.29, 3.72, 10.28], [-4.19, 1.15, 10.43], [-4.2, 5.73, 10.41], [-6.29, 7.67, 10.61], [-8.39, 5.79, 13.35], [-6.29, 3.21, 13.55], [-6.29, 7.73, 13.55], [-4.2, 0.62, 13.76], [-6.29, 7.74, 16.42], [-4.2, 5.15, 16.62], [-4.2, 0.63, 16.62], [-6.29, 2.57, 16.83], [-8.39, 0.68, 19.55], [-6.28, 7.16, 19.69], [-6.3, 2.65, 19.79], [-4.18, 4.6, 19.93], [-6.34, 2.76, 22.72], [-8.33, 0.15, 22.94], [-4.21, 4.64, 22.86], [-6.17, 6.58, 22.8], [-4.19, 1.72, 7.17], [-2.09, 8.16, 7.18], [-2.1, 3.55, 7.48], [-12.59, 5.56, 7.53], [-2.1, 3.72, 10.28], [-12.59, 1.15, 10.43], [-0.0, 5.73, 10.41], [-2.1, 7.67, 10.61], [-4.2, 5.79, 13.35], [-2.1, 3.21, 13.55], [-2.1, 7.73, 13.55], [-0.0, 0.62, 13.76], [-2.1, 7.74, 16.42], [0.0, 5.15, 16.62], [0.0, 0.63, 16.62], [-2.1, 2.57, 16.83], [-4.2, 0.69, 19.55], [-2.15, 7.21, 19.87], [-2.08, 2.66, 19.75], [-0.02, 4.69, 19.93], [-2.03, 2.73, 22.58], [-4.26, 0.23, 23.08], [-12.56, 4.7, 22.87], [-2.25, 6.67, 23.83], [-12.58, 1.72, 7.17], [-10.48, 8.16, 7.18], [-10.49, 3.55, 7.48], [-8.39, 5.56, 7.53], [-10.49, 3.72, 10.28], [-8.39, 1.15, 10.43], [-8.39, 5.73, 10.41], [-10.49, 7.67, 10.61], [-12.59, 5.79, 13.35], [-10.49, 3.21, 13.55], [-10.49, 7.73, 13.55], [-8.39, 0.62, 13.76], [-10.49, 7.74, 16.42], [-8.39, 5.15, 16.62], [-8.39, 0.63, 16.62], [-10.49, 2.57, 16.83], [-0.0, 0.66, 19.51], [-10.46, 7.19, 19.78], [-10.5, 2.68, 19.76], [-8.4, 4.62, 19.91], [-10.53, 2.75, 22.56], [-0.0, 0.18, 22.78], [-8.38, 4.8, 22.86], [-10.53, 6.71, 23.16], [-5.53, 0.31, 43.23], [-3.39, 1.05, 42.8], [-6.47, 1.0, 42.88], [-3.23, 7.73, 42.52], [-5.64, 7.18, 40.48], [-3.41, 7.86, 40.12], [-4.46, 1.83, 40.04], [-5.38, 2.52, 39.61], [-3.73, 8.04, 37.79], [-5.64, 2.73, 37.29], [-4.59, 8.76, 37.29], [-5.46, 0.42, 36.79], [-8.03, 8.87, 34.97], [-5.75, 0.54, 34.47], [-2.6, 0.54, 34.47], [-3.47, 1.26, 33.97], [-6.04, 0.66, 32.15], [-3.76, 1.37, 31.65], [-6.91, 1.37, 31.65], [-3.57, 8.12, 31.15], [-6.06, 7.58, 29.31], [-3.81, 8.23, 28.85], [-4.95, 2.23, 28.88], [-5.82, 2.96, 28.41], [-3.89, 8.29, 26.43], [-5.94, 3.02, 26.08], [-4.82, 0.01, 26.11], [-5.74, 0.73, 25.79], [-11.82, 0.31, 43.23], [-9.68, 1.05, 42.8], [-0.17, 1.0, 42.88], [-9.52, 7.73, 42.52], [-11.93, 7.18, 40.48], [-9.7, 7.86, 40.12], [-10.75, 1.83, 40.04], [-11.67, 2.52, 39.61], [-10.02, 8.04, 37.79], [-11.94, 2.73, 37.29], [-10.89, 8.76, 37.29], [-11.75, 0.42, 36.79], [-1.74, 8.87, 34.97], [-12.04, 0.54, 34.47], [-8.9, 0.54, 34.47], [-9.76, 1.26, 33.97], [-12.33, 0.66, 32.15], [-10.05, 1.37, 31.65], [-0.61, 1.37, 31.65], [-9.87, 8.12, 31.15], [-12.35, 7.69, 29.39], [-10.16, 8.26, 28.85], [-11.25, 2.29, 28.8], [-12.15, 2.95, 28.29], [-10.29, 8.55, 26.47], [-0.06, 2.53, 26.08], [-11.34, 9.01, 26.06], [-12.41, 0.41, 25.62], [-7.62, 6.34, 43.23], [-5.49, 7.08, 42.8], [-8.57, 7.03, 42.88], [-5.33, 4.71, 42.52], [-7.74, 4.16, 40.48], [-5.5, 4.85, 40.12], [-6.56, 7.86, 40.04], [-7.47, 8.55, 39.61], [-5.82, 5.03, 37.79], [-7.74, 8.76, 37.29], [-6.69, 5.74, 37.29], [-7.56, 6.45, 36.79], [-10.13, 5.86, 34.97], [-7.85, 6.57, 34.47], [-4.7, 6.57, 34.47], [-5.57, 7.29, 33.97], [-8.14, 6.69, 32.15], [-5.86, 7.4, 31.65], [-9.0, 7.4, 31.65], [-5.67, 5.1, 31.15], [-8.3, 4.67, 29.27], [-5.97, 5.26, 28.83], [-7.0, 8.29, 28.97], [-7.94, 9.0, 28.63], [-6.17, 5.41, 26.45], [-7.93, 0.12, 26.37], [-7.0, 6.25, 26.09], [-7.84, 7.06, 25.74], [-1.33, 6.34, 43.23], [-11.78, 7.08, 42.8], [-2.27, 7.03, 42.88], [-11.62, 4.71, 42.52], [-1.44, 4.16, 40.48], [-11.8, 4.85, 40.12], [-0.26, 7.86, 40.04], [-1.18, 8.55, 39.61], [-12.12, 5.03, 37.79], [-1.45, 8.76, 37.29], [-0.4, 5.74, 37.29], [-1.26, 6.45, 36.79], [-3.83, 5.86, 34.97], [-1.55, 6.57, 34.47], [-10.99, 6.57, 34.47], [-11.86, 7.29, 33.97], [-1.84, 6.69, 32.15], [-12.15, 7.4, 31.65], [-2.71, 7.4, 31.65], [-11.97, 5.1, 31.15], [-1.95, 4.55, 29.36], [-12.29, 5.29, 28.86], [-0.69, 8.33, 28.91], [-1.6, 8.94, 28.36], [-12.28, 4.54, 25.31], [-1.6, 8.12, 26.11], [-0.22, 5.36, 26.07], [-0.67, 6.16, 26.86], [-9.72, 3.33, 43.23], [-7.58, 4.06, 42.8], [-10.66, 4.01, 42.88], [-7.43, 1.7, 42.52], [-9.84, 1.15, 40.48], [-7.6, 1.83, 40.12], [-8.65, 4.85, 40.04], [-9.57, 5.53, 39.61], [-7.92, 2.01, 37.79], [-9.84, 5.74, 37.29], [-8.79, 2.73, 37.29], [-9.65, 3.44, 36.79], [-12.23, 2.84, 34.97], [-9.95, 3.56, 34.47], [-6.8, 3.56, 34.47], [-7.66, 4.27, 33.97], [-10.23, 3.68, 32.15], [-7.95, 4.39, 31.65], [-11.1, 4.39, 31.65], [-7.77, 2.09, 31.15], [-10.35, 1.63, 29.31], [-8.11, 2.34, 28.88], [-9.2, 5.29, 28.71], [-10.11, 5.91, 28.15], [-8.21, 2.35, 26.51], [-10.02, 6.23, 25.78], [-8.69, 3.29, 25.86], [-9.07, 4.23, 25.2], [-3.43, 3.33, 43.23], [-1.29, 4.06, 42.8], [-4.37, 4.01, 42.88], [-1.13, 1.7, 42.52], [-3.54, 1.15, 40.48], [-1.31, 1.83, 40.12], [-2.36, 4.85, 40.04], [-3.28, 5.53, 39.61], [-1.63, 2.01, 37.79], [-3.54, 5.74, 37.29], [-2.5, 2.73, 37.29], [-3.36, 3.44, 36.79], [-5.93, 2.84, 34.97], [-3.65, 3.56, 34.47], [-0.5, 3.56, 34.47], [-1.37, 4.27, 33.97], [-3.94, 3.68, 32.15], [-1.66, 4.39, 31.65], [-4.81, 4.39, 31.65], [-1.48, 2.09, 31.15], [-4.06, 1.51, 29.33], [-1.83, 2.21, 28.85], [-2.82, 5.22, 28.83], [-3.7, 5.9, 28.3], [-2.27, 2.54, 26.56], [-3.96, 6.03, 26.0], [-3.07, 3.18, 25.93], [-3.94, 3.82, 25.3]], "relaxed_positions_A": [[-8.39, 1.72, 7.17], [-6.29, 8.16, 7.18], [-6.29, 3.55, 7.48], [-4.19, 5.56, 7.53], [-6.29, 3.72, 10.28], [-4.19, 1.15, 10.43], [-4.2, 5.73, 10.41], [-6.29, 7.67, 10.61], [-8.39, 5.79, 13.35], [-6.29, 3.21, 13.55], [-6.29, 7.73, 13.55], [-4.2, 0.62, 13.76], [-6.29, 7.74, 16.42], [-4.2, 5.15, 16.62], [-4.2, 0.63, 16.62], [-6.29, 2.57, 16.83], [-8.39, 0.68, 19.52], [-6.27, 7.13, 19.68], [-6.3, 2.6, 19.71], [-4.18, 4.53, 19.9], [-6.35, 2.69, 22.68], [-8.34, 0.07, 22.85], [-4.21, 4.52, 22.74], [-6.17, 6.45, 22.83], [-4.19, 1.72, 7.17], [-2.09, 8.16, 7.18], [-2.1, 3.55, 7.48], [-12.59, 5.56, 7.53], [-2.1, 3.72, 10.28], [-12.59, 1.15, 10.43], [-0.0, 5.73, 10.41], [-2.1, 7.67, 10.61], [-4.2, 5.79, 13.35], [-2.1, 3.21, 13.55], [-2.1, 7.73, 13.55], [0.0, 0.62, 13.76], [-2.1, 7.74, 16.42], [0.0, 5.15, 16.62], [0.0, 0.63, 16.62], [-2.1, 2.57, 16.83], [-4.2, 0.68, 19.53], [-2.15, 7.17, 19.77], [-2.08, 2.61, 19.69], [-0.01, 4.62, 19.88], [-2.01, 2.66, 22.52], [-4.24, 0.15, 22.99], [-12.54, 4.58, 22.73], [-2.24, 6.55, 23.65], [-12.58, 1.72, 7.17], [-10.48, 8.16, 7.18], [-10.49, 3.55, 7.48], [-8.39, 5.56, 7.53], [-10.49, 3.72, 10.28], [-8.39, 1.15, 10.43], [-8.39, 5.73, 10.41], [-10.49, 7.67, 10.61], [-12.59, 5.79, 13.35], [-10.49, 3.21, 13.55], [-10.49, 7.73, 13.55], [-8.39, 0.62, 13.76], [-10.49, 7.74, 16.42], [-8.39, 5.15, 16.62], [-8.39, 0.63, 16.62], [-10.49, 2.57, 16.83], [0.0, 0.66, 19.47], [-10.46, 7.16, 19.71], [-10.49, 2.62, 19.69], [-8.39, 4.55, 19.88], [-10.53, 2.66, 22.5], [-0.01, 0.08, 22.67], [-8.37, 4.69, 22.72], [-10.52, 6.6, 23.05], [-5.5, 0.25, 43.06], [-3.36, 0.99, 42.63], [-6.44, 0.94, 42.71], [-3.2, 7.67, 42.34], [-5.61, 7.12, 40.31], [-3.37, 7.8, 39.95], [-4.43, 1.77, 39.87], [-5.35, 2.46, 39.44], [-3.7, 7.98, 37.62], [-5.61, 2.67, 37.12], [-4.56, 8.7, 37.12], [-5.43, 0.36, 36.62], [-8.0, 8.81, 34.8], [-5.72, 0.48, 34.3], [-2.57, 0.48, 34.3], [-3.44, 1.2, 33.8], [-6.01, 0.6, 31.98], [-3.73, 1.31, 31.48], [-6.87, 1.31, 31.48], [-3.54, 8.06, 30.98], [-6.04, 7.53, 29.16], [-3.8, 8.18, 28.67], [-4.93, 2.18, 28.71], [-5.81, 2.89, 28.23], [-3.91, 8.23, 26.3], [-5.98, 2.97, 25.85], [-4.83, -0.05, 25.99], [-5.75, 0.68, 25.66], [-11.79, 0.25, 43.06], [-9.65, 0.99, 42.63], [-0.14, 0.94, 42.71], [-9.49, 7.67, 42.34], [-11.9, 7.12, 40.31], [-9.67, 7.8, 39.95], [-10.72, 1.77, 39.87], [-11.64, 2.46, 39.44], [-9.99, 7.98, 37.62], [-11.9, 2.67, 37.12], [-10.86, 8.7, 37.12], [-11.72, 0.36, 36.62], [-1.7, 8.81, 34.8], [-12.01, 0.48, 34.3], [-8.86, 0.48, 34.3], [-9.73, 1.2, 33.8], [-12.3, 0.6, 31.98], [-10.02, 1.31, 31.48], [-0.58, 1.31, 31.48], [-9.84, 8.06, 30.98], [-12.34, 7.64, 29.25], [-10.16, 8.21, 28.68], [-11.24, 2.24, 28.63], [-12.15, 2.87, 28.08], [-10.31, 8.48, 26.36], [-0.08, 2.47, 25.85], [-11.36, 8.94, 25.94], [-12.43, 0.34, 25.51], [-7.59, 6.28, 43.06], [-5.46, 7.02, 42.63], [-8.53, 6.97, 42.71], [-5.3, 4.65, 42.34], [-7.71, 4.1, 40.31], [-5.47, 4.79, 39.95], [-6.52, 7.8, 39.87], [-7.44, 8.49, 39.44], [-5.79, 4.97, 37.62], [-7.71, 8.7, 37.12], [-6.66, 5.68, 37.12], [-7.52, 6.39, 36.62], [-10.1, 5.8, 34.8], [-7.82, 6.51, 34.3], [-4.67, 6.51, 34.3], [-5.53, 7.23, 33.8], [-8.11, 6.63, 31.98], [-5.83, 7.34, 31.48], [-8.97, 7.34, 31.48], [-5.64, 5.04, 30.98], [-8.28, 4.63, 29.12], [-5.95, 5.2, 28.66], [-6.98, 8.23, 28.81], [-7.92, 8.94, 28.46], [-6.2, 5.33, 26.34], [-7.97, 0.08, 26.2], [-7.02, 6.19, 26.01], [-7.85, 7.01, 25.67], [-1.3, 6.28, 43.06], [-11.75, 7.02, 42.63], [-2.24, 6.97, 42.71], [-11.59, 4.65, 42.34], [-1.41, 4.1, 40.31], [-11.77, 4.79, 39.95], [-0.23, 7.8, 39.87], [-1.15, 8.49, 39.44], [-12.09, 4.97, 37.62], [-1.42, 8.7, 37.12], [-0.37, 5.68, 37.12], [-1.23, 6.39, 36.62], [-3.8, 5.8, 34.8], [-1.52, 6.51, 34.3], [-10.96, 6.51, 34.3], [-11.83, 7.23, 33.8], [-1.81, 6.63, 31.98], [-12.12, 7.34, 31.48], [-2.68, 7.34, 31.48], [-11.93, 5.04, 30.98], [-1.92, 4.5, 29.2], [-12.29, 5.24, 28.67], [-0.67, 8.28, 28.75], [-1.59, 8.89, 28.21], [-12.32, 4.47, 25.15], [-1.63, 8.03, 25.92], [-0.21, 5.32, 25.91], [-0.61, 6.16, 26.7], [-9.69, 3.27, 43.06], [-7.55, 4.0, 42.63], [-10.63, 3.95, 42.71], [-7.39, 1.64, 42.34], [-9.8, 1.09, 40.31], [-7.57, 1.77, 39.95], [-8.62, 4.79, 39.87], [-9.54, 5.47, 39.44], [-7.89, 1.95, 37.62], [-9.81, 5.68, 37.12], [-8.76, 2.67, 37.12], [-9.62, 3.38, 36.62], [-12.19, 2.78, 34.8], [-9.91, 3.5, 34.3], [-6.77, 3.5, 34.3], [-7.63, 4.21, 33.8], [-10.2, 3.62, 31.98], [-7.92, 4.33, 31.48], [-11.07, 4.33, 31.48], [-7.74, 2.03, 30.98], [-10.33, 1.6, 29.16], [-8.09, 2.29, 28.7], [-9.19, 5.22, 28.55], [-10.1, 5.82, 27.98], [-8.24, 2.28, 26.36], [-10.02, 6.19, 25.6], [-8.71, 3.23, 25.71], [-9.05, 4.18, 25.05], [-3.4, 3.27, 43.06], [-1.26, 4.0, 42.63], [-4.34, 3.95, 42.71], [-1.1, 1.64, 42.34], [-3.51, 1.09, 40.31], [-1.28, 1.77, 39.95], [-2.33, 4.79, 39.87], [-3.25, 5.47, 39.44], [-1.6, 1.95, 37.62], [-3.51, 5.68, 37.12], [-2.46, 2.67, 37.12], [-3.33, 3.38, 36.62], [-5.9, 2.78, 34.8], [-3.62, 3.5, 34.3], [-0.47, 3.5, 34.3], [-1.34, 4.21, 33.8], [-3.91, 3.62, 31.98], [-1.63, 4.33, 31.48], [-4.78, 4.33, 31.48], [-1.45, 2.03, 30.98], [-4.05, 1.46, 29.18], [-1.83, 2.16, 28.66], [-2.8, 5.16, 28.65], [-3.68, 5.83, 28.1], [-2.27, 2.46, 26.41], [-4.03, 5.98, 25.78], [-3.09, 3.11, 25.79], [-3.95, 3.75, 25.15]], "largest_force_eV_per_A": 0.067}, "notes_on_the_results": {"warnings": ["The joined cell has rearranged, moving an atom of N in CdCN₂ by 1.8 Å, and another search could end elsewhere."]}, "run_times": ["structure search with the learned potential PET-MAD and D3 (240 atoms): 1,181 s on 16 vCPUs (AMD EPYC).", "r²SCAN+rVV10 potentials and edges of a bulk crystal in our DFT code, 2 runs (4 atoms): 4 to 6 s each on 16 vCPUs (AMD EPYC).", "HSE06 band edges of a bulk crystal in our DFT code (4 atoms): 14 s on 16 vCPUs (AMD EPYC).", "HSE06 band edges of a bulk crystal in our DFT code (4 atoms): 6 s on 16 vCPUs (AMD EPYC).", "r²SCAN+rVV10 relaxation of a slab in our DFT code, 3 runs (72 to 240 atoms): 103 to 1,028 s each on 16 vCPUs (AMD EPYC, Intel Xeon).", "r²SCAN+rVV10 single point of a slab in our DFT code, 3 runs (72 to 240 atoms): 98 to 323 s each on 16 vCPUs (AMD EPYC, Intel Xeon)."]}